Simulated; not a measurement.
{"material": "Pnma BaSi₂O₅(100) on R-3 MgTiO₃(0001)", "family": "junctions of semiconductors and insulators", "design": {"substrate": "MgTiO3", "film": "BaSi2O5", "fit": 1}, "method": "One abrupt interface between two stoichiometric slabs in vacuum, at 0 K, with the film strained to the substrate. Indices are on the axes of each space group's standard setting. Each crystal was relaxed beforehand in r²SCAN+rVV10 in VASP. The learned potential PET-MAD ranked its faces and endings, and with D3 chose the arrangement, and but for magnetic metals and some other magnets set the film's thinning and inner displacements and each slab's far face, which DFT holds as they are. r²SCAN+rVV10 in our DFT code (PAW, 480 eV, dipole correction) relaxed up to 6 Å on each side of the interface, and the same atoms of each slab alone, for up to three pairs of endings. The values are those of the pair with the highest work of separation less the cost of its two cuts, which is the potential's less what the bare slabs gain in DFT. Band edges are those of the unstrained bulk crystals in HSE06, plus any spin–orbit shift from r²SCAN in VASP, lined up by the atoms' potentials in each slab's middle, and followed to the interface along any field there.", "check_against_measurements": {"summary": "The valence offsets were compared with published measurements on 103 pairs, whatever face was measured, and the conduction offsets on 40, many of them derived from measured gaps. They were 0.91 and 0.93 eV off (root mean square). Half of the valence offsets were within 0.38 eV, but 19 missed by over 1 eV, and the worst by 3.9 eV. Sorted afterwards, those with a face that is said to be made neutral by a partly filled plane, or with a warning of a field, did no better than predicting no change, and those with a gap of over 6 eV were about 1.2 eV off. The work and the dipole are unchecked. About a fifth of the library was added after this comparison: most of its magnets, ordered alloys and semimetals, every crystal of over 24 atoms, and those with Pr, Nd or a noble gas.", "properties": {"valence offset": {"bar": "missed, with a mean error in a change of 0.92 eV, against a bar of 0.35 and 1.76 for predicting no change", "least_change_taken_as_resolved": "0.95 eV"}, "conduction offset": {"bar": "missed, with a mean error in a change of 0.70 eV, against a bar of 0.35 and 1.42 for predicting no change", "least_change_taken_as_resolved": "0.95 eV"}}}, "known_limit": "Our DFT code often warns that a k-mesh, which is shifted off Γ, lacks the crystal's symmetry. For 107 bulk crystals with that warning, the HSE06 gaps were within 0.1 eV of VASP's. Its effect on the slabs is untested.", "warnings": ["Only those faces of BaSi₂O₅ that have small cells were tried, so it may have one of lower energy.", "Nothing tests how far the two crystals would react in time, or whether this interface could be grown. Other faces, endings or oxygen contents can give very different values."], "caution": "Some of these results are doubtful; see the notes after them.", "substrate": {"formula": "MgTiO3", "space_group": "R-3", "lattice_lengths_A": [5.045, 5.045, 13.805], "face": "(0001)", "cells_in_the_ending": 1, "outer_planes_before_relaxing": "Mg, O₃ at 0.9 Å, Ti at 1.7 Å, Ti at 2.3 Å", "on_the_relaxed_bare_face": "each element's outermost atom lies at a depth of 0.0 Å for Mg, 0.3 Å for O and 1.1 Å for Ti", "hse06_gap_eV": 5.27, "r2scan_rvv10_gap_without_spin_orbit_coupling_eV": 4.02, "spin_orbit_coupling_included": false, "bare_ionisation_energy_eV": 6.84, "bare_electron_affinity_eV": 1.57}, "film": {"formula": "BaSi2O5", "space_group": "Pnma", "lattice_lengths_A": [13.518, 7.658, 4.581], "face": "(100)", "cells_in_the_ending": 1, "outer_planes_before_relaxing": "Ba, O₂ at 0.6 Å, Si₂O at 1.8 Å, O₂ at 2.4 Å", "on_the_relaxed_bare_face": "each element's outermost atom lies at a depth of 0.0 Å for Ba, 0.4 Å for O and 1.7 Å for Si", "note": "The lattice lengths are the unstrained crystal's, and the bare levels the strained film's.", "hse06_gap_eV": 6.68, "r2scan_rvv10_gap_without_spin_orbit_coupling_eV": 5.45, "spin_orbit_coupling_included": true, "bare_ionisation_energy_eV": 5.84, "bare_electron_affinity_eV": -0.84}, "fit": "2 cells of BaSi₂O₅(100) on 3 of MgTiO₃(0001), with [01-1] along [10-10], in 66.1 Å² and 216 atoms; the film is strained by −1.2% and −4.6% in the plane and +2.5% along its normal", "values": {"valence_offset_eV": -0.98, "conduction_offset_eV": 0.43, "work_of_separation_J_per_m2": 1.31, "shortest_distance_across_A": 1.94, "interface_dipole_eV": -1.99, "alignment": "straddling (type I), with the lower conduction edge in MgTiO₃ and the higher valence edge in MgTiO₃"}, "standard_errors": {}, "definitions": {"valence_offset_eV": "The film's valence edge less the substrate's.", "conduction_offset_eV": "The film's conduction edge less the substrate's.", "work_of_separation_J_per_m2": "The energy to part the interface into two relaxed slabs, with the film still strained.", "shortest_distance_across_A": "The shortest distance between an atom of the substrate and one of the film.", "interface_dipole_eV": "How far joining raises the film's levels against the substrate's, from where a common vacuum level puts them."}, "search": ["the learned potential PET-MAD, with D3's dispersion, relaxed 32 placings, and has a work of separation of 1.40 J/m² for this one", "MgTiO₃ ends, before relaxing and in one cell of its face, in Mg, O₃ at 0.9 Å, Ti at 1.7 Å, Ti at 2.3 Å", "BaSi₂O₅ ends, before relaxing and in one cell of its face, in Ba, O₂ at 0.6 Å, Si₂O at 1.8 Å, O₂ at 2.4 Å"], "other_endings": [], "bonding": "shortest distance across 1.94 Å (O–Mg, the film's atom first); contacts within 1.17 times their covalent radii and 0.7 Å of both atoms' shortest: O–Mg 6.0 per nm² at 1.94–2.27 Å, Ba–O 9.1 per nm² at 2.51–2.99 Å", "structure": {"cell_A": [[0.0, 8.738, 0.0], [-7.567, -4.369, 0.0], [0.0, 0.0, 51.2]], "symbols": "Mg O O O Ti Ti O O O Mg Mg O O O Ti Ti O O O Mg Mg O O O Ti Ti O O O Mg Mg O O O Ti Ti O O O Mg Mg O O O Ti Ti O O O Mg Mg O O O Ti Ti O O O Mg Mg O O O Ti Ti O O O Mg Mg O O O Ti Ti O O O Mg Mg O O O Ti Ti O O O Mg Mg O O O Ti Ti O O O Mg Mg O O O Ti Ti O O O Mg Mg O O O Ti Ti O O O Mg Ba O O O Si Si O O O O Si Si O O O Ba Ba O O O Si Si O O O O Si Si O O O Ba Ba O O O Si Si O O O O Si Si O O O Ba Ba O O O Si Si O O O O Si Si O O O Ba Ba O O O Si Si O O O O Si Si O O O Ba Ba O O O Si Si O O O O Si Si O O O Ba", "substrate_atoms": 120, "positions_from_the_learned_potential_A": [[-5.05, -0.0, 6.72], [-3.41, 2.73, 7.05], [-0.98, 1.59, 7.05], [-3.18, 0.05, 7.05], [-5.05, 2.91, 7.88], [-2.53, 1.46, 8.39], [-4.2, 1.59, 9.25], [-6.61, 2.84, 9.25], [-4.32, 4.31, 9.25], [-2.52, 4.37, 10.2], [-5.04, 2.91, 10.74], [-0.84, 1.29, 11.67], [-3.51, 0.08, 11.67], [-3.22, 2.99, 11.67], [-2.52, 1.46, 12.47], [-2.52, 4.37, 13.08], [-1.68, 0.17, 13.88], [-4.06, 1.37, 13.88], [-1.83, 2.83, 13.88], [-5.04, 2.91, 14.78], [-2.52, 1.46, 15.37], [-5.89, 4.2, 16.27], [-3.51, 3.0, 16.27], [-5.74, 1.54, 16.27], [-5.04, 0.0, 17.07], [-5.04, 2.91, 17.68], [-6.73, 3.08, 18.49], [-4.06, 4.28, 18.49], [-4.35, 1.37, 18.49], [-2.52, 1.46, 19.39], [-5.05, 0.0, 19.99], [-3.38, 2.75, 20.88], [-0.96, 1.58, 20.87], [-3.21, 0.08, 20.85], [-5.04, 2.89, 21.73], [-2.48, 1.56, 22.25], [-4.07, 1.59, 23.15], [-6.58, 2.63, 23.16], [-4.36, 4.3, 23.1], [-2.71, 4.47, 24.19], [-0.0, -0.0, 6.72], [-5.94, -1.64, 7.05], [-3.5, 5.96, 7.05], [-5.71, 4.42, 7.05], [-0.0, 2.91, 7.88], [-5.05, -2.91, 8.39], [-6.72, -2.78, 9.25], [-1.57, 2.84, 9.25], [-6.85, -0.06, 9.25], [-5.05, 0.0, 10.2], [-0.0, 2.91, 10.74], [-3.36, 5.66, 11.67], [-6.03, 4.45, 11.67], [-5.74, -1.37, 11.67], [-5.04, 5.82, 12.47], [-5.04, -0.0, 13.08], [-4.2, 4.53, 13.88], [-6.58, -3.0, 13.88], [-4.35, -1.54, 13.88], [-0.0, 2.91, 14.78], [-5.04, 5.82, 15.37], [-0.84, 4.2, 16.27], [-6.03, -1.37, 16.27], [-0.7, 1.54, 16.27], [-7.57, 4.37, 17.07], [-0.0, 2.91, 17.68], [-1.68, 3.08, 18.49], [-6.58, -0.08, 18.49], [-6.87, -2.99, 18.49], [-5.05, -2.91, 19.4], [-0.01, -0.0, 19.99], [-5.9, -1.63, 20.87], [-3.5, 5.92, 20.88], [-5.75, 4.39, 20.89], [-7.52, -1.46, 21.76], [-4.98, 5.81, 22.27], [-6.7, -2.85, 23.04], [-1.55, 2.87, 23.1], [-6.91, -0.06, 23.11], [-5.69, 1.15, 24.02], [-2.53, 4.37, 6.72], [-0.89, 7.1, 7.05], [-6.02, 1.59, 7.05], [-0.66, 4.42, 7.05], [-2.53, -1.46, 7.88], [-0.0, 5.82, 8.39], [-1.67, 5.96, 9.25], [-4.09, -1.53, 9.25], [-1.8, -0.06, 9.25], [-0.0, 0.0, 10.2], [-2.52, -1.46, 10.74], [-5.89, 1.29, 11.67], [-0.98, 4.45, 11.67], [-0.7, 7.36, 11.67], [-7.57, 1.46, 12.47], [-0.0, 8.74, 13.08], [-6.73, 0.17, 13.88], [-1.54, 5.74, 13.88], [-6.87, 2.83, 13.88], [-2.52, 7.28, 14.78], [-7.57, 1.46, 15.37], [-3.36, -0.17, 16.27], [-0.98, 7.37, 16.27], [-3.22, 5.91, 16.27], [-2.52, 4.37, 17.07], [-2.52, 7.28, 17.68], [-4.2, -1.29, 18.49], [-1.54, -0.08, 18.49], [-1.83, 5.74, 18.49], [-7.55, 1.46, 19.39], [-2.53, 4.38, 19.98], [-0.86, 7.11, 20.93], [-6.01, 1.55, 20.88], [-0.7, 4.43, 20.87], [-2.61, -1.39, 21.77], [-0.2, 5.77, 22.21], [-1.69, 5.94, 23.18], [-4.08, -1.55, 23.05], [-1.76, -0.01, 23.03], [-7.49, 4.21, 23.67], [-6.7, 2.4, 44.48], [-1.67, 7.08, 44.08], [-0.13, 4.42, 44.08], [-3.73, -0.25, 43.09], [-4.01, 1.32, 42.8], [-2.51, -1.28, 42.8], [-6.96, 3.87, 42.25], [-5.55, 1.45, 42.24], [-1.78, -0.73, 41.44], [-3.15, 1.67, 41.45], [-6.29, 0.88, 40.91], [-0.26, 7.88, 40.91], [-7.51, 1.93, 40.59], [-0.06, -0.02, 39.59], [-1.68, 2.82, 39.59], [-2.89, 0.22, 38.97], [-6.53, 2.49, 37.8], [-1.8, 7.1, 37.17], [-0.18, 4.26, 37.18], [-1.91, 0.79, 36.17], [-3.13, 1.83, 35.85], [-1.62, -0.79, 35.85], [-0.08, 7.8, 35.33], [-6.27, 1.04, 35.33], [-2.49, -1.14, 34.51], [-3.87, 1.25, 34.51], [-5.4, 1.39, 33.99], [-6.92, 4.01, 33.99], [-5.69, 2.97, 33.67], [-0.17, 8.63, 32.66], [-1.8, 2.73, 32.67], [-2.75, 0.31, 32.04], [-6.68, 2.4, 30.87], [-1.67, 7.12, 30.19], [-0.13, 4.37, 30.26], [-3.74, -0.37, 29.18], [-3.98, 1.22, 28.9], [-2.51, -1.41, 28.87], [-6.95, 3.95, 28.27], [-5.53, 1.43, 28.41], [-1.75, -0.88, 27.52], [-3.09, 1.51, 27.54], [-6.3, 0.92, 27.09], [-0.22, 7.9, 26.96], [-7.35, 2.03, 26.57], [-0.21, 0.06, 25.64], [-2.09, 3.26, 25.75], [-3.04, -0.38, 25.19], [-2.92, 4.58, 44.48], [-5.45, 4.89, 44.08], [-3.91, 2.24, 44.08], [-7.52, -2.44, 43.09], [-0.22, 3.5, 42.8], [-6.3, -3.47, 42.8], [-3.18, 6.06, 42.25], [-1.76, 3.64, 42.24], [-5.57, -2.91, 41.44], [-6.93, -0.51, 41.45], [-2.51, 3.06, 40.91], [-4.04, 5.69, 40.91], [-3.73, 4.11, 40.59], [-3.84, -2.2, 39.59], [-5.47, 0.64, 39.59], [-6.68, -1.97, 38.97], [-2.75, 4.68, 37.8], [-5.58, 4.91, 37.17], [-3.96, 2.08, 37.18], [-5.69, -1.4, 36.17], [-6.92, -0.36, 35.85], [-5.4, -2.98, 35.85], [-3.87, 5.62, 35.33], [-2.49, 3.23, 35.33], [-6.27, -3.33, 34.51], [-0.08, 3.44, 34.51], [-1.62, 3.58, 33.99], [-3.13, 6.2, 33.99], [-1.91, 5.16, 33.67], [-3.96, 6.44, 32.66], [-5.58, 0.55, 32.67], [-6.53, -1.88, 32.04], [-2.9, 4.59, 30.87], [-5.49, 5.03, 30.16], [-3.78, 2.07, 30.22], [-7.55, -2.4, 29.21], [-0.35, 3.53, 28.95], [-6.31, -3.41, 28.85], [-3.19, 5.95, 28.36], [-1.89, 3.57, 28.45], [-5.6, -2.74, 27.51], [-7.11, -0.38, 27.61], [-2.75, 3.06, 27.16], [-4.11, 5.46, 27.1], [-4.18, 3.84, 27.27], [-3.61, 5.86, 25.66], [-5.46, 0.46, 25.81], [-7.18, -1.7, 25.25]], "relaxed_positions_A": [[-5.05, -0.0, 6.72], [-3.41, 2.73, 7.05], [-0.98, 1.59, 7.05], [-3.18, 0.05, 7.05], [-5.05, 2.91, 7.88], [-2.53, 1.46, 8.39], [-4.2, 1.59, 9.25], [-6.61, 2.84, 9.25], [-4.32, 4.31, 9.25], [-2.52, 4.37, 10.2], [-5.04, 2.91, 10.74], [-0.84, 1.29, 11.67], [-3.51, 0.08, 11.67], [-3.22, 2.99, 11.67], [-2.52, 1.46, 12.47], [-2.52, 4.37, 13.08], [-1.68, 0.17, 13.88], [-4.06, 1.37, 13.88], [-1.83, 2.83, 13.88], [-5.04, 2.91, 14.78], [-2.52, 1.46, 15.37], [-5.89, 4.2, 16.27], [-3.51, 3.0, 16.27], [-5.74, 1.54, 16.27], [-5.04, 0.0, 17.07], [-5.04, 2.91, 17.68], [-6.73, 3.08, 18.49], [-4.06, 4.28, 18.49], [-4.35, 1.37, 18.49], [-2.52, 1.46, 19.38], [-5.05, 0.01, 19.99], [-3.38, 2.75, 20.89], [-0.95, 1.58, 20.87], [-3.21, 0.08, 20.85], [-5.05, 2.9, 21.73], [-2.47, 1.57, 22.26], [-4.06, 1.59, 23.17], [-6.58, 2.63, 23.16], [-4.37, 4.3, 23.1], [-2.7, 4.44, 24.17], [-0.0, -0.0, 6.72], [-5.94, -1.64, 7.05], [-3.5, 5.96, 7.05], [-5.71, 4.42, 7.05], [-0.0, 2.91, 7.88], [-5.05, -2.91, 8.39], [-6.72, -2.78, 9.25], [-1.57, 2.84, 9.25], [-6.85, -0.06, 9.25], [-5.05, 0.0, 10.2], [-0.0, 2.91, 10.74], [-3.36, 5.66, 11.67], [-6.03, 4.45, 11.67], [-5.74, -1.37, 11.67], [-5.04, 5.82, 12.47], [-5.04, 0.0, 13.08], [-4.2, 4.53, 13.88], [-6.58, -3.0, 13.88], [-4.35, -1.54, 13.88], [0.0, 2.91, 14.78], [-5.04, 5.82, 15.37], [-0.84, 4.2, 16.27], [-6.03, -1.37, 16.27], [-0.7, 1.54, 16.27], [-7.57, 4.37, 17.07], [0.0, 2.91, 17.68], [-1.68, 3.08, 18.49], [-6.58, -0.08, 18.49], [-6.87, -2.99, 18.49], [-5.05, -2.91, 19.38], [-0.01, -0.0, 19.98], [-5.9, -1.63, 20.87], [-3.5, 5.92, 20.88], [-5.75, 4.39, 20.89], [-7.51, -1.47, 21.76], [-4.96, 5.81, 22.27], [-6.7, -2.84, 23.05], [-1.55, 2.87, 23.11], [-6.9, -0.06, 23.12], [-5.68, 1.15, 24.02], [-2.53, 4.37, 6.72], [-0.89, 7.1, 7.05], [-6.02, 1.59, 7.05], [-0.66, 4.42, 7.05], [-2.53, -1.46, 7.88], [-0.0, 5.82, 8.39], [-1.67, 5.96, 9.25], [-4.09, -1.53, 9.25], [-1.8, -0.06, 9.25], [-0.0, 0.0, 10.2], [-2.52, -1.46, 10.74], [-5.89, 1.29, 11.67], [-0.98, 4.45, 11.67], [-0.7, 7.36, 11.67], [-7.57, 1.46, 12.47], [0.0, 8.74, 13.08], [-6.73, 0.17, 13.88], [-1.54, 5.74, 13.88], [-6.87, 2.83, 13.88], [-2.52, 7.28, 14.78], [-7.57, 1.46, 15.37], [-3.36, -0.17, 16.27], [-0.98, 7.37, 16.27], [-3.22, 5.91, 16.27], [-2.52, 4.37, 17.07], [-2.52, 7.28, 17.68], [-4.2, -1.29, 18.49], [-1.54, -0.08, 18.49], [-1.83, 5.74, 18.49], [-7.55, 1.46, 19.38], [-2.53, 4.37, 19.98], [-0.86, 7.11, 20.93], [-6.0, 1.55, 20.88], [-0.7, 4.43, 20.87], [-2.61, -1.38, 21.77], [-0.2, 5.76, 22.21], [-1.69, 5.94, 23.2], [-4.08, -1.54, 23.05], [-1.75, -0.01, 23.04], [-7.48, 4.21, 23.66], [-6.72, 2.4, 44.46], [-1.68, 7.08, 44.06], [-0.14, 4.43, 44.06], [-3.75, -0.25, 43.07], [-4.02, 1.32, 42.78], [-2.53, -1.28, 42.78], [-6.98, 3.87, 42.23], [-5.56, 1.45, 42.23], [-1.8, -0.73, 41.43], [-3.16, 1.67, 41.43], [-6.31, 0.88, 40.89], [-0.27, 7.88, 40.89], [-7.53, 1.93, 40.58], [-0.07, -0.02, 39.57], [-1.7, 2.82, 39.57], [-2.91, 0.22, 38.95], [-6.54, 2.5, 37.78], [-1.81, 7.1, 37.16], [-0.19, 4.26, 37.16], [-1.92, 0.79, 36.15], [-3.15, 1.83, 35.83], [-1.63, -0.79, 35.83], [-0.1, 7.81, 35.31], [-6.29, 1.05, 35.31], [-2.5, -1.14, 34.5], [-3.88, 1.26, 34.5], [-5.41, 1.39, 33.97], [-6.93, 4.02, 33.97], [-5.7, 2.98, 33.65], [-0.19, 8.63, 32.65], [-1.81, 2.73, 32.65], [-2.76, 0.31, 32.03], [-6.69, 2.41, 30.85], [-1.69, 7.12, 30.2], [-0.14, 4.36, 30.28], [-3.77, -0.36, 29.2], [-4.0, 1.23, 28.91], [-2.53, -1.4, 28.88], [-6.96, 3.94, 28.29], [-5.54, 1.44, 28.42], [-1.78, -0.86, 27.54], [-3.1, 1.52, 27.56], [-6.32, 0.91, 27.1], [-0.25, 7.89, 26.97], [-7.41, 2.0, 26.62], [-0.21, 0.04, 25.65], [-2.1, 3.27, 25.76], [-3.04, -0.39, 25.17], [-2.93, 4.59, 44.46], [-5.46, 4.9, 44.06], [-3.92, 2.24, 44.06], [-7.53, -2.43, 43.07], [-0.24, 3.51, 42.78], [-6.31, -3.46, 42.78], [-3.19, 6.06, 42.23], [-1.78, 3.64, 42.23], [-5.58, -2.91, 41.43], [-6.95, -0.51, 41.43], [-2.52, 3.07, 40.89], [-4.05, 5.7, 40.89], [-3.74, 4.12, 40.58], [-3.86, -2.2, 39.57], [-5.48, 0.64, 39.57], [-6.69, -1.96, 38.95], [-2.76, 4.68, 37.78], [-5.59, 4.92, 37.16], [-3.97, 2.08, 37.16], [-5.7, -1.39, 36.15], [-6.93, -0.35, 35.83], [-5.41, -2.97, 35.83], [-3.88, 5.62, 35.31], [-2.5, 3.23, 35.31], [-6.28, -3.32, 34.5], [-0.1, 3.44, 34.5], [-1.63, 3.58, 33.97], [-3.15, 6.2, 33.97], [-1.92, 5.16, 33.65], [-3.97, 6.45, 32.65], [-5.59, 0.55, 32.65], [-6.54, -1.87, 32.03], [-2.91, 4.59, 30.85], [-5.51, 5.02, 30.18], [-3.8, 2.08, 30.23], [-7.58, -2.42, 29.23], [-0.36, 3.52, 28.96], [-6.33, -3.42, 28.87], [-3.21, 5.96, 28.38], [-1.9, 3.58, 28.46], [-5.62, -2.74, 27.54], [-7.1, -0.41, 27.63], [-2.77, 3.07, 27.17], [-4.13, 5.47, 27.11], [-4.19, 3.84, 27.29], [-3.64, 5.87, 25.67], [-5.47, 0.47, 25.82], [-7.2, -1.7, 25.23]], "largest_force_eV_per_A": 0.059}, "notes_on_the_results": {"warnings": ["The joined cell has rearranged, moving an atom of Mg in MgTiO₃ by 1.3 Å, and another search could end elsewhere."]}, "run_times": ["structure search with the learned potential PET-MAD and D3 (216 atoms): 644 s on 16 vCPUs (AMD EPYC).", "r²SCAN+rVV10 potentials and edges of a bulk crystal in our DFT code, 2 runs (10 to 32 atoms): 5 to 9 s each on 16 vCPUs (AMD EPYC).", "HSE06 band edges of a bulk crystal in our DFT code (10 atoms): 7 s on 16 vCPUs (AMD EPYC).", "HSE06 band edges of a bulk crystal in our DFT code (32 atoms): 20 s on 60 vCPUs (Intel Xeon).", "r²SCAN+rVV10 relaxation of a slab in our DFT code, 3 runs (96 to 216 atoms): 64 to 522 s each on 16 vCPUs (Intel Xeon).", "r²SCAN+rVV10 single point of a slab in our DFT code, 3 runs (96 to 216 atoms): 107 to 536 s each on 16 vCPUs (Intel Xeon)."]}